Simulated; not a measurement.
{"formula": "Sc3IrIn3Si2", "space_group": "P-62m", "property": "Bader charges", "method": {"name": "r²SCAN, with Bader's analysis of the density", "program": "our DFT code", "known_error": "In our tests on over 100 crystals, our DFT code's and VASP's mean charges of an element differed by 0.01 e in the median, and by about 0.3 e at most, in perchlorates, where our DFT code's match a calculation with all the electrons."}, "notes": ["A Bader charge is not an oxidation state: in a salt it's usually smaller, and in an alloy it also counts how the atoms share the space.", "Our own script averages the atoms' charges, and gives any maximum of the density on a bond between two like atoms of a non-metal or metalloid to those atoms.", "Electrons between the atoms, as in an electride, count as an atom's unless the density has a maximum there.", "The values leave out spin–orbit coupling."], "values": {"mean_charges_e": {"Sc": 1.53, "Ir": -1.85, "In": 0.1, "Si": -1.52}, "mean_basin_volumes_Å3": {"Sc": 12.2, "Ir": 25.4, "In": 20.2, "Si": 26.5}}, "structure": {"cell": {"a": 7.002, "c": 4.139}, "sites": [["Sc", "3f", 0.4031, 0, 0], ["Ir", "1a", 0, 0, 0], ["In", "3g", 0.7458, 0, 0.5], ["Si", "2d", "1/3", "2/3", 0.5]], "relaxed_in": "r²SCAN", "starting_structure": "a guess, made by putting other elements into a known structure and scaling its cell"}, "ground_state": {"method": "r²SCAN", "program": "our DFT code", "energy_above_hull_meV_per_atom": 150, "magnetic_order": "none"}, "run_times": {"this_property": ["Our DFT code, r²SCAN single point with Bader charges (9 atoms, 588 k-points): 26 s on 4 vCPUs (AMD EPYC)."]}}